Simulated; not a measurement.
{"series": "Ordered monolayers: R = octadecyl; bare W(110); 3.54 molecules per nm²", "what_changes": "the head", "about": "These values are gathered from the members' own records, and the series may have further members that aren't given here. A pair of members is compared in the methods that have both. The methods disagree on it if two put it in opposite orders, each by more than any stated margin, and it's otherwise too close to tell if one is within that margin. Signs are counted likewise. A percentage is null where the mean size is within the margin. Agreement between methods doesn't show that they're right.", "quantities": [{"quantity": "the energy of the equation, per molecule, in eV", "members": [{"member": "R–COOH → RCOO* + ½ H₂", "note": "A carboxylate has bent over, and binds through its carbon too, with two single C–O bonds. Its dipole is unlike the upright form's.", "rev-vdW-DF2": -3.8, "r²SCAN+rVV10": -3.93, "optB88-vdW": -4.42, "BEEF-vdW": -2.87}, {"member": "R–C≡CH → RCC* + ½ H₂", "rev-vdW-DF2": -5.3, "r²SCAN+rVV10": -5.62, "optB88-vdW": -5.67, "BEEF-vdW": -4.67}, {"member": "R–NH₂ → RNH₂*", "rev-vdW-DF2": -2.71, "r²SCAN+rVV10": -2.82, "optB88-vdW": -3.3, "BEEF-vdW": -1.98}, {"member": "R–OH → RO* + ½ H₂", "rev-vdW-DF2": -3.08, "r²SCAN+rVV10": -3.23, "optB88-vdW": -3.72, "BEEF-vdW": -2.34}, {"member": "R–PO(OH)₂ → RPO₃* + H₂", "rev-vdW-DF2": -4.79, "r²SCAN+rVV10": -4.99, "optB88-vdW": -5.52, "BEEF-vdW": -4.15}, {"member": "R–PO(OH)₂ → RPO₃H* + ½ H₂", "rev-vdW-DF2": -4.11, "r²SCAN+rVV10": -4.27, "optB88-vdW": -4.8, "BEEF-vdW": -3.53}, {"member": "R–SH → RS* + ½ H₂", "rev-vdW-DF2": -3.86, "r²SCAN+rVV10": -4.07, "optB88-vdW": -4.36, "BEEF-vdW": -3.28}, {"member": "R–SO₃H → RSO₃* + ½ H₂", "rev-vdW-DF2": -3.83, "r²SCAN+rVV10": -4.05, "optB88-vdW": -4.52, "BEEF-vdW": -3.21}], "agreement": {"margin": 0.1, "r²SCAN+rVV10 against rev-vdW-DF2": {"on_each_member's_sign": {"agree": 8, "disagree": 0}, "on_each_pair's_order": {"agree": 25, "disagree": 0, "too_close_to_tell": 3}, "mean_difference": -0.188, "mean_absolute_difference_as_percent_of_the_mean_size": 4.8, "mean_absolute_difference_in_changes_between_members_as_percent_of_their_mean_size": 7.7}, "optB88-vdW against rev-vdW-DF2": {"on_each_member's_sign": {"agree": 8, "disagree": 0}, "on_each_pair's_order": {"agree": 25, "disagree": 0, "too_close_to_tell": 3}, "mean_difference": -0.604, "mean_absolute_difference_as_percent_of_the_mean_size": 15.3, "mean_absolute_difference_in_changes_between_members_as_percent_of_their_mean_size": 13.7}, "BEEF-vdW against rev-vdW-DF2": {"on_each_member's_sign": {"agree": 8, "disagree": 0}, "on_each_pair's_order": {"agree": 25, "disagree": 0, "too_close_to_tell": 3}, "mean_difference": 0.681, "mean_absolute_difference_as_percent_of_the_mean_size": 17.3, "mean_absolute_difference_in_changes_between_members_as_percent_of_their_mean_size": 13.0}}}, {"quantity": "the change of work function, in eV"}]}